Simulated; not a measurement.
{"formula": "CrSe3", "space_group": "P2_1/c", "property": "effective masses", "method": {"name": "r²SCAN+rVV10 without spin–orbit coupling or phonons, as the bare bands' conductivity masses, averaged over each edge's carriers at 300 K", "program": "The DFT code and BoltzTraP2 26.3.1", "known_error": "We have no test on magnets, whose masses depend strongly on the functional."}, "notes": ["The layers lie in the bc plane.", "A carrier's mass is the harmonic mean over directions.", "The distance to the next band is the least at one k-point, among the states within 0.1 eV of the edge.", "The moments are held in their order, which a real crystal may have lost at 300 K. Another order, even of nearly the same energy, can halve or double a heavy mass.", "Coordinates of k are in the reciprocal axes of the conventional cell.", "The remaining notes are on the crystal's structure and ground state.", "Without a U, the gap in r²SCAN+rVV10 of a compound with moments on an open d shell can be several times too narrow.", "r²SCAN+rVV10 can choose the wrong magnetic order, or give one to a crystal that really has none."], "caution": "Some of these results are doubtful; see the notes after them.", "structure": {"cell": {"a": 7.387, "b": 10.337, "c": 10.54, "beta": 117.99}, "sites": [["Cr", "4e", 0.0012, 0.0002, 0.1721], ["Cr", "4e", 0.0119, 0.2224, 0.5039], ["Se", "4e", 0.2265, 0.5901, 0.574], ["Se", "4e", 0.2149, 0.6121, 0.2333], ["Se", "4e", 0.2166, 0.6123, 0.909], ["Se", "4e", 0.2584, 0.1786, 0.927], ["Se", "4e", 0.2584, 0.1807, 0.2442], ["Se", "4e", 0.2874, 0.0458, 0.5948]], "relaxed_in": "r²SCAN+rVV10", "starting_structure": "a guess, made by putting other elements into another crystal's structure, and relaxing or resizing it with learned potentials"}, "values": {"electron_mass_mₑ": 0.79, "electron_masses_by_direction_mₑ": {"along b": 0.44, "along c": 0.71, "normal to the bc plane": 14}, "electron_mass_within_layers_mₑ": 0.54, "electron_density_of_states_mass_mₑ": 2.2, "effective_density_of_conduction_states_at_300_K_per_cm3": 8.4e+19, "conduction_bottom_at": "near k = (0.32, 0.14, −0.02)", "distance_to_the_next_conduction_band_of_its_spin_eV": 0.07, "hole_mass_mₑ": 1.5, "hole_masses_by_direction_mₑ": {"along b": 1.0, "at 17° from c": 1.3, "at 17° from the normal to the bc plane": 4.1}, "hole_mass_within_layers_mₑ": 1.2, "hole_density_of_states_mass_mₑ": 2.2, "effective_density_of_valence_states_at_300_K_per_cm3": 8.1e+19, "valence_top_at": "zone-boundary point k = (0, 0, 0.5)", "distance_to_the_next_valence_band_of_its_spin_eV": 0.02}, "ground_state": {"method": "r²SCAN+rVV10", "program": "dft", "energy_above_hull_meV_per_atom": 4, "magnetic_order": "antiferromagnetic"}, "notes_on_the_results": {"notes": ["HSE06 puts the valence top near k = (0.09, 0, −0.47), so the holes' masses may differ from these.", "The remaining notes are on the crystal's structure and ground state.", "Against the structure on which the magnetic orders were first compared, the lowest one's relaxation strains the crystal by up to 2.3% and shifts atoms by up to 0.10 Å."]}, "run_times": {"this_property": ["r²SCAN+rVV10 single point with band energies, 7 runs (32 atoms, 60 k-points, spin-polarised): from 49 s (bands at 37 k-points) to 9.8 min (bands at 320 k-points) on 16 vCPUs, summing to 27 min.", "BoltzTraP2, band interpolation and Boltzmann transport (32 atoms, 22 bands, 803 irreducible k-points): 27 s on 4 vCPUs (Intel Xeon).", "Together these used 7.2 vCPU-hours."]}}